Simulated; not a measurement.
{"film": "amorphous Ga–Sn oxide (Ga:Sn = 1:1)", "atoms_in_a_cell": {"Ga": 28, "Sn": 28, "O": 98}, "method": "Plane-wave PAW calculations in our DFT code, on periodic amorphous cells of 52 to 72 metal atoms, which a learned potential quenched and r²SCAN relaxed. The other methods are single points there, and the nuclei are at rest. DD-PBE0 has 1/ε∞ of exact exchange, and HISS is a double range-separated hybrid. DD-RSH-CAM has Thomas and Fermi's range here, counting any filled outer d shells, which isn't fitted to ε(q) as the published method's is. In the gaps that share is 0.279 and that range 1.29 Å⁻¹, while for ε∞ DD-PBE0's share is 1.11 over r²SCAN's ε∞ of the cell. The structures are from the one k-point (¼, ¼, ¼), and the levels and masses from a 2×2×2 mesh that includes Γ. Permittivities are by perturbation theory, with the field on a shifted 2×2×2 mesh in r²SCAN, and at that one k-point in DD-PBE0, which lowered a hybrid's ε∞ by 1% in a cell of InGaZnO₄. The middle of the smooth cutoff is at 540 eV, or 510 in the hybrids and 570 in TASK, and the ageing's trials were at 330.", "film's_making": "The film is modelled by 6 cubic and periodic cells of 154 atoms, with no surface and no hydrogen of their own. They're fully oxidised (Ga at +3, Sn at +4), so no cation dopes them, and they have no carriers. A learned potential cooled each from a melt, at 30 K/ps from 1,900 to 700 K, at no pressure. Its cations began mixed at random, and cells so small can't show whether they would separate. r²SCAN relaxed the cells to zero pressure, though a cube keeps a shear stress, mostly of 1 to 2 GPa, and aged them: it put a vacancy (neutral, and +2) or a proton at each O, or a hydride beside each metal atom, relaxed, undid that and relaxed again, and kept forms that were over 0.04 eV lower with no O–O or metal–metal bond. A wider search can still find lower ones. A sputtered or ALD film isn't made so, and its structure may differ.", "definitions": "The gap is from the highest filled level to the lowest empty one. The former is a localised tail state, so it isn't a Tauc gap. An edge's zero is the electrostatic potential within 0.5 Å of the O nuclei, less the free atom's, as a mean. It depends on the PAW datasets, so only changes between films in one method mean anything. Those aren't band offsets, since the zero moves with O's neighbours, as a core level does. The mass is the mean of three at the conduction band's minimum, with no carriers. The ions' part is harmonic and at fixed strain, and one soft mode can raise it greatly, so a film's is its cells' median. A metal atom is bonded to each O within 2.4 Å for Ga and 2.6 Å for Sn. The number of atoms that a state is spread over is the inverse of the sum of their shares' squares. Bragg strength is the mean of the three largest |⟨exp(ik·r)⟩|², and crystal-like atoms are counted by Steinhardt's q₆, each for the more ordered of the cations and the anions. A cell that passed 0.35 or 25% was dropped.", "known_errors": "The following tests are of the same methods in amorphous In–Ga–Zn oxides, and not in this film. In one cell of InGaZnO₄, Γ alone gave gaps within 0.05 eV (1.1%) of this mesh's in r²SCAN, TASK, HSE06, PBE0, DD-RSH-CAM and G₀W₀, and finer meshes raised r²SCAN's ε∞ by 0.4%. G₀W₀'s gap there, at Γ, was 21% wider from HSE06 than from r²SCAN. Before any ageing, eight cells of InGaZnO₄ that were three times as large had mean gaps at Γ 11 ± 4% narrower in r²SCAN and 7 ± 2% in HSE06 than eight of 168 atoms (with standard errors). So the gap isn't converged in size, probably since a larger cell holds a deeper tail state. In r²SCAN those cells were 1.3 ± 0.8% denser, and their mean bonds 0.1 to 0.2% longer. For ten cells drawn at random across the films, r²SCAN in VASP (at 600 eV, with its own PAW datasets) gave gaps at Γ 1.2 to 2.7% narrower than our DFT code's, and pressures of 0.8 to 1.1 GPa, which our DFT code's stiffnesses turn into 0.8 to 1.2% more volume. With harder datasets, at 750 eV and Γ alone, one of them had −0.6 GPa.", "lab_check": "Measured amorphous oxides with Sn, Si or Mg were compared with the nearest of our films, or with a mean of two. Films with W, Al, Hf or any other added cation weren't checked, nor were any masses, edges or permittivities. Four densities, of In–Si and In–Sn oxides, were 7.2% off in r²SCAN (root mean square), and their changes by 60% of the measured ones, which misses our bars of 5 and 50%. In–Si's three were 5 to 9% too high and In–Sn's 4% too low, but they were measured in different ways. With no bar set, ours were 16 and 21% denser than an ALD Sn–Zn oxide and SnO₂ from solution. The peaks of nine In–O, Sn–O and Zn–O bond lengths were 0.8% off (root mean square), within our bar of 2%. Against six measured gaps of oxides with Sn or Mg, HSE06's were 17 to 45% too narrow (31% on average), which misses our bar of 15%, r²SCAN's 63% and TASK's 36%, while DD-RSH-CAM's were on average 18% too wide. HISS's and DD-PBE0's were 12 and 15% off, either way (root mean squares). No method gave the changes from film to film better than guessing none, though the papers' ways of reading a gap differ by about as much as their films do. A measured gap is an extrapolated onset, which leaves out the tail states that set these.", "network_in_r²SCAN": {"percent_of_atoms_by_their_number_of_bonds": {"Ga": {"4": 40, "5": 52, "6": 7}, "Sn": {"5": 21, "6": 77, "7": 2}, "O": {"2": 7, "3": 87, "4": 6}}, "bonds'_quartiles_Å": {"Ga–O": [1.854, 1.895, 1.948], "Sn–O": [2.027, 2.068, 2.123]}, "percent_of_linked_polyhedra_that_share": {"a corner": 77, "an edge": 23, "a face": 0}, "radius_of_a_cell's_widest_void_to_the_nuclei_Å": 2.5, "Bragg_strength": 0.18, "percent_of_crystal-like_atoms": 3, "mean_Bader_charges_e": {"Ga": 1.98, "Sn": 2.56, "O": -1.3}}, "edge_states_in_HSE06": {"highest_filled": {"atoms_that_it_is_spread_over": 7, "percent_on": {"Ga": 3, "Sn": 2, "O": 96}}, "lowest_empty": {"atoms_that_it_is_spread_over": 122, "percent_on": {"Ga": 15, "Sn": 30, "O": 55}}}, "warnings_on_these_values": ["DD-PBE0's ε∞: coarse_field_mesh (in 6 of 6 cells)", "permittivities: soft_polar_mode (in 2 of 6 cells)"], "values": {"gap, in eV": {"mean": {"r²SCAN": 1.58, "TASK": 2.48, "HSE06": 2.63, "HISS": 3.63, "DD-PBE0": 3.62, "DD-RSH-CAM": 4.38}, "standard_deviation_over_cells": {"r²SCAN": 0.08, "TASK": 0.09, "HSE06": 0.08, "HISS": 0.09, "DD-PBE0": 0.08, "DD-RSH-CAM": 0.09}}, "valence edge against a reference at the O atoms, in eV": {"mean": {"r²SCAN": -10.2, "TASK": -10.73, "HSE06": -10.98, "HISS": -12.03, "DD-PBE0": -11.6, "DD-RSH-CAM": -12.34}, "standard_deviation_over_cells": {"r²SCAN": 0.08, "TASK": 0.09, "HSE06": 0.07, "HISS": 0.08, "DD-PBE0": 0.07, "DD-RSH-CAM": 0.08}}, "conduction edge against a reference at the O atoms, in eV": {"mean": {"r²SCAN": -8.63, "TASK": -8.25, "HSE06": -8.35, "HISS": -8.41, "DD-PBE0": -7.98, "DD-RSH-CAM": -7.96}, "standard_deviation_over_cells": {"r²SCAN": 0.03, "TASK": 0.04, "HSE06": 0.03, "HISS": 0.03, "DD-PBE0": 0.03, "DD-RSH-CAM": 0.03}}, "electron's effective mass, in m₀": {"mean": {"r²SCAN": 0.254, "TASK": 0.309, "HSE06": 0.27}, "standard_deviation_over_cells": {"r²SCAN": 0.006, "TASK": 0.009, "HSE06": 0.006}}, "optical permittivity ε∞": {"mean": {"r²SCAN": 3.95, "DD-PBE0": 3.59}, "standard_deviation_over_cells": {"r²SCAN": 0.05, "DD-PBE0": 0.04}}, "ions' part of the static permittivity": {"median": {"r²SCAN": 8.6}, "standard_deviation_over_cells": {"r²SCAN": 0.5}}, "density, in g/cm³": {"mean": {"r²SCAN": 5.95}, "standard_deviation_over_cells": {"r²SCAN": 0.08}}, "mean Ga–O bond, in Å": {"mean": {"r²SCAN": 1.919}, "standard_deviation_over_cells": {"r²SCAN": 0.01}}, "mean Sn–O bond, in Å": {"mean": {"r²SCAN": 2.081}, "standard_deviation_over_cells": {"r²SCAN": 0.004}}, "mean number of bonds of Ga": {"mean": {"r²SCAN": 4.67}, "standard_deviation_over_cells": {"r²SCAN": 0.11}}, "mean number of bonds of Sn": {"mean": {"r²SCAN": 5.81}, "standard_deviation_over_cells": {"r²SCAN": 0.04}}, "mean number of bonds of O": {"mean": {"r²SCAN": 2.99}, "standard_deviation_over_cells": {"r²SCAN": 0.03}}}, "ageing_in_r²SCAN": {"trials": 4035, "distinct_lower_forms_found,_summed_over_their_rounds": 20, "lower_forms_taken": 11, "each_cell's_fall_in_energy_eV": [1.71, 0.29, 0.0, 0.0, 0.13, 0.49], "like_trials_afterwards_at_random_sites": 144, "falls_of_over_0.04_eV_in_those": []}, "note_on_the_runs": "A run of the ageing, or of its test, holds up to about 50 relaxations, of which only the longest gives the steps and atoms below. A figure in a warning there is one run's.", "run_times": ["anneals by molecular dynamics, and relaxations with a learned potential, and not DFT, 3 runs (154 atoms): 132 to 997 s each on one shared H100.", "r²SCAN relaxation of the atoms and the volume, in our DFT code, 15 runs (154 atoms): 40 to 123 s each on 16 vCPUs (AMD EPYC, Intel Xeon).", "rough r²SCAN relaxations that age the cell, in our DFT code, 1349 runs (153 to 155 atoms): 164 to 2,385 s each on 8 vCPUs (AMD EPYC, Intel Xeon).", "r²SCAN relaxations of the ageing's lower forms, in our DFT code, 9 runs (154 atoms): 37 to 348 s each on 16 vCPUs (AMD EPYC, Intel Xeon).", "permittivities by perturbation theory, in r²SCAN and then DD-PBE0, in our DFT code, 6 runs (154 atoms): 67 to 82 s each on one H100.", "single points in r²SCAN, TASK, HSE06, HISS, DD-PBE0, DD-RSH-CAM, with the search for lower states, in our DFT code, 6 runs (154 atoms): 142 to 161 s each on one H100.", "effective masses by perturbation theory, in r²SCAN, TASK and HSE06, in our DFT code, 6 runs (154 atoms): 20 to 23 s each on one H100.", "r²SCAN relaxations that test the cell's ageing, in our DFT code, 6 runs (153 to 155 atoms): 1,068 to 4,989 s each on 16 vCPUs (AMD EPYC, AMD EPYC 9755, Intel Xeon)."]}